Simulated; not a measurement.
{"formula": "LiRe2O2F6", "space_group": "C2", "property": "magnetic ground state among collinear orders", "method": {"name": "r²SCAN", "program": "dft", "known_error": "On oxides and halides that come out as metals without a U in our tests, it told rightly whether a magnet has a net moment or is an antiferromagnet in 25 of 44, and gave moments to 32 of 38 that have no magnetic order. Its competing phases and elements may have used any of our builds. Put on one zero, their energies agreed within 0.13 meV per atom in nine of ten, but about one magnetic run in fifty ended in another state."}, "notes": ["The values leave out spin–orbit coupling."], "structure": {"cell": {"a": 10.048, "b": 3.709, "c": 8.529, "beta": 122.63}, "sites": [["Li", "2a", 0, 0, 0], ["Re", "4c", 0.1072, 0.7791, 0.6723], ["O", "4c", 0.1099, 0.2791, 0.6765], ["F", "4c", 0.1022, 0.7797, 0.8945], ["F", "4c", 0.1318, 0.7794, 0.4493], ["F", "4c", 0.1653, 0.2779, 0.1905]], "relaxed_in": "r²SCAN", "starting_structure": "a guess, made by putting other elements into another crystal's structure, and relaxing or resizing it with learned potentials"}, "values": {"magnetic_order": "none", "kind_of_order_is_decided_in_this_method": true, "net_moment_μB_per_formula_unit": 0.0}, "ground_state": {"method": "r²SCAN", "program": "dft", "energy_above_hull_meV_per_atom": 17}, "notes_on_the_results": {"notes": ["Weak moments appear on a coarse mesh of k-points, but the finest leaves only a net 0.08 μB in its cell of 11 atoms, which counts as a trace."]}}